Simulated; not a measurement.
{"film": "amorphous In–Ga–Zn oxide (In:Ga:Zn = 2:1:2)", "defect": "an added O₂ molecule", "series": "O₂ molecules in amorphous In–Ga–Zn oxide (In:Ga:Zn = 2:1:2), from site to site", "method": "Plane-wave PAW DFT in our DFT code, at the one k-point (¼, ¼, ¼) and at the film's own fixed lattice. r²SCAN found the structures, with the middle of a smooth cutoff at 330 eV in the searches and then at 540 eV. HSE06, DD-PBE0 and HISS are single points at those structures, at 510 eV. DD-PBE0 has 1/ε∞ = 0.265 of exact exchange, by the film's calculated ε∞, and HISS is a double range-separated hybrid. An even number of electrons was relaxed without spin, and then tested for a lower magnetic state in r²SCAN, but not in the hybrids. \"HSE06, relaxed\" is no single point, but has each structure converged again in HSE06. At each charge DFT relaxed starting structures about the site. Where a first round of those gave a form of the wanted sort, with an even number of electrons, a learned potential proposed more. The lowest form of that sort was taken, which needn't be the lowest in the cell. Where hops were searched, it then settled, step by step, into any lower minimum that it reaches with its charge kept, either over less than 0.2 eV or, if that minimum is no hop away, by a way no higher than its lowest hop. The film wasn't annealed about it. The two added O stay bonded: as a molecule at 0, a superoxide at −1 and a peroxide at −2. Unlike other even forms, the molecule was relaxed with spin, as a triplet, and has to keep at least 1.4 of its spin of 2 on its own atoms. Two separate added O may lie lower, and so may the charge −4, as two oxide ions. The first starts lay within about 3.5 Å of the chosen O, and were followed wherever they relaxed to. No dispersion correction was added, which would lower a molecule's energy in the film. Its turning and rattling are treated as harmonic vibrations, which is crude in a wide void. A hop moves the defect by over 1.5 Å, or changes which anions are bonded to each other. It keeps its charge all the way, and in r²SCAN has a barrier back of at least 0.15 eV. Ways on which the charge leaves for a band weren't aimed at, and don't count. A hop may only cross the void that it's in, and leaving that can take several times as much, so the lowest doesn't show how mobile it is. It starts beside its cell's widest void, so the barriers to leaving that are probably higher than those between narrower places. Only the triplet's moves to other voids were aimed at, and at most sites only to those in which the molecule has at least 1.6 of its spin. That shuts out narrow voids, and any where it shares its spin with the film's O. A way counts if it keeps 1.4 at every minimum, though it may have less at a saddle. Splitting, or bonding to the film's O as a singlet, may be easier. A hop's barrier is r²SCAN's highest saddle over the start, with no zero-point energy or correction for images. Where it has several, those within 0.1 eV of that one were tested too, and some lower ones, as where its prefactor is large. Its rate adds the waiting time over any of them that lengthens the wait by a quarter or more in some method. An untested one may still be the slowest. A rate is along that one way, and counts no time in any minimum but the start. A hop's end may fall further. A single hop may be undone, so these aren't the activation energies of diffusion. Climbing-image nudged elastic bands (NEBs) ran towards the likeliest neighbouring minima. A saddle was sought at each hump, and any that converged was relaxed down both sides, until saddles, or NEBs with no hump, joined the two ends, or a few rounds had run. The lowest hops found are given, with each sort of end in turn. Rates are from harmonic transition-state theory with quantum modes and no thermal expansion, times Skodje and Truhlar's tunnelling factor for a parabolic barrier. A prefactor is one saddle's rate divided by exp(−barrier/kT), so it includes the zero-point energy, which the barrier leaves out. Every method's rate has r²SCAN's prefactor, in which any other mode within 15 cm⁻¹ of zero counts as 15. The modes are the whole cell's, at the lower cutoff. Structures and charges are r²SCAN's. A way that was still unjoined after a few rounds of NEBs was dropped, unless those put it under every joined hop, in which case more were run. In, Ga and Zn count as bonded to O, F or N within 2.65, 2.35 and 2.5 Å, and to Cl within 0.35 more. Two anions are bonded within 2.1 Å, or 2.3 with Cl. A metal's count of O leaves out an added O₂. Its bond to O is broken or made if it passes that length by 0.15 Å on both sides.", "film's_making": "The film is modelled by 7 cubic, periodic and stoichiometric cells of 161 atoms, with no surface and no hydrogen of their own. A learned potential cooled each from a melt, at 10 K/ps from 1,900 to 700 K, at no pressure. 1 more of this film's cells was dropped for beginning to crystallise. r²SCAN relaxed the cells to zero pressure, though a cube keeps a shear stress of about 1 GPa, and aged them: it put a vacancy (neutral, and +2) or a proton at each O, or a hydride beside each metal atom, relaxed, undid that and relaxed again, and kept any form that was over 0.04 eV lower with no O–O or metal–metal bond. A wider search can still find lower ones. A sputtered or ALD film isn't made so, and its structure may differ.", "known_errors": "At 14 sites of seven such defects in two compositions, r²SCAN's search was repeated with about twice the starts and paths. Two, of F and Cl in an O's place, found lower starts and hadn't ended. Of the others' 14 lowest barriers, eight stayed within 0.05 eV, and six fell, by 3 to 23%, so a lower hop is often missed. Converged again in cells four times as large, in r²SCAN at the lower cutoff, 13 barriers moved by 0.06 eV (root mean square; 4% of their mean), and one of them by about 20%. Another, which moves 26 atoms, didn't converge there. At the same structures, 94 r²SCAN barriers, none of them O₂'s, differed in VASP by 0.05 eV (root mean square; 4% of their mean), and the oxide ion's by 9%. Against the RPA at the same structures, 131 barriers of F, Cl, N₂ and the oxide ion differed by 8% in r²SCAN, 4% in HSE06, 5% in DD-PBE0 and 14% in HISS (root mean squares, over their mean of 1.3 eV). These defects' prefactors weren't tested, and nor was the harmonic approximation.", "lab_check": "We know of no measured barrier or rate that is surely this defect's, so these values are unchecked.", "cell": {"atoms": "In28 Ga14 Zn28 O91", "side_Å": 12.74, "film's_density_g/cm³": 6.03}, "site": "cell 1, site 118, an O that was chosen beside its cell's widest void", "charges": [{"charge": "0", "start": {"it_is": "a triplet O₂ molecule", "bonds": ["O–O at 1.218 Å"], "its_anions": [{"atom": "O", "its_metals_(and_how_many_O_each_has)": "none", "Bader_charge_e": -0.08, "spin": 0.89}, {"atom": "O", "its_metals_(and_how_many_O_each_has)": "Zn at 2.32 Å (4 O)", "Bader_charge_e": -0.14, "spin": 0.82}]}, "other_charges'_lowest_forms,_with_electrons_at_the_conduction_edge": {"−1": {"away_Å": 4.9, "over_this_start,_with_that_move_but_no_barrier_eV": {"r²SCAN": -0.54, "HSE06": -0.68, "DD-PBE0": -1.04, "HISS": -1.04, "HSE06, relaxed": -0.72}}, "−2": {"away_Å": 4.9, "over_this_start,_with_that_move_but_no_barrier_eV": {"r²SCAN": -0.86, "HSE06": -1.26, "DD-PBE0": -1.98, "HISS": -2.04, "HSE06, relaxed": -1.33}}}, "search": "12 relaxations at neighbouring places, 11 NEBs and 9 saddles, some of which may be the same", "hops": [{"hop": "O₂ moves to another place", "its_move_Å": 5.5, "saddles_on_the_way": 2, "film's_change": {"furthest_move": "O by 5.55 Å", "move_over_0.5_Å": "5 O and 2 Zn", "bonds_broken": "3 Zn–O", "bonds_made": "2 Zn–O"}, "saddle": {"its_unstable_mode_moves_most": "O", "bonds": ["O–O at 1.232 Å"], "its_anions": [{"atom": "O", "its_metals_(and_how_many_O_each_has)": "Zn at 2.13 Å (4 O)", "Bader_charge_e": -0.16, "spin": 0.78}, {"atom": "O", "its_metals_(and_how_many_O_each_has)": "In at 2.54 Å (4 O)", "Bader_charge_e": -0.09, "spin": 0.86}], "moving_O's_metals": "In at 2.54 Å (4 O)", "atoms_within_3.5_Å_of_the_moving_O_xyz": "O 0.00 0.00 0.00; O -0.01 -0.84 -0.90; O 2.19 -1.16 0.53; In -2.39 -0.26 0.83; O -1.80 1.67 0.79; O -1.26 -1.95 1.24; Zn 0.46 0.30 -2.63; Ga 2.65 0.45 -0.19; In 0.84 -1.88 1.97; O 1.98 1.13 -1.73; O -0.65 1.97 -2.09; O 0.67 -0.11 3.06; O -3.10 -0.57 -1.06; O 2.74 1.46 1.33; O -1.32 -0.62 -3.11", "imaginary_wavenumber_cm⁻¹": 81}, "end": {"it_is": "a triplet O₂ molecule", "bonds": ["O–O at 1.222 Å"], "its_anions": [{"atom": "O", "its_metals_(and_how_many_O_each_has)": "Zn at 2.47 Å (4 O)", "Bader_charge_e": -0.11, "spin": 0.84}, {"atom": "O", "its_metals_(and_how_many_O_each_has)": "In at 2.50 Å (4 O)", "Bader_charge_e": -0.13, "spin": 0.83}]}, "end_over_the_start_eV": {"r²SCAN": 0.61, "HSE06": 0.77, "DD-PBE0": 0.79, "HISS": 0.93, "HSE06, relaxed": 0.76}, "barrier_eV": {"r²SCAN": 1.0, "HSE06": 1.13, "DD-PBE0": 1.14, "HISS": 1.19, "HSE06, relaxed": 1.09}, "barrier's_range_across_methods": {"eV": 0.19, "percent_of_their_mean": 17}, "zero-point_change_eV": 0.01, "rates": {"100 °C": {"prefactor_THz": 1.2, "log10_of_the_rate_per_second": {"r²SCAN": -1.4, "HSE06": -3.2, "DD-PBE0": -3.3, "HISS": -4.0, "HSE06, relaxed": -2.7}, "range_in_decades": 2.6}, "250 °C": {"prefactor_THz": 1.2, "log10_of_the_rate_per_second": {"r²SCAN": 2.5, "HSE06": 1.2, "DD-PBE0": 1.2, "HISS": 0.6, "HSE06, relaxed": 1.6}, "range_in_decades": 1.9}, "400 °C": {"prefactor_THz": 1.3, "log10_of_the_rate_per_second": {"r²SCAN": 4.6, "HSE06": 3.6, "DD-PBE0": 3.6, "HISS": 3.2, "HSE06, relaxed": 3.9}, "range_in_decades": 1.4}}}], "notes": ["In r²SCAN, HSE06, DD-PBE0, HISS and relaxed HSE06, another charge's lowest form lies under the top of every hop that was found, so it may sooner change its charge in a film that has free electrons. Doing so in place may take more."]}], "note_on_the_runs": "A run of rough relaxations has up to four, with the time of all and the steps of the longest.", "run_times": ["rough r²SCAN relaxations of a search, in our DFT code, 3 runs (163 atoms): 1,349 to 4,369 s each on 8 vCPUs (Intel Xeon).", "rough r²SCAN bands, with their saddles and descents, in our DFT code, 11 runs (163 atoms): 510 to 5,835 s each on 8 vCPUs (AMD EPYC, Intel Xeon).", "r²SCAN saddle search and single point, in our DFT code (163 atoms): 846 s on 16 vCPUs (Intel Xeon).", "single points in HSE06, DD-PBE0, HISS, with the search for lower states, in our DFT code, 2 runs (163 atoms): 214 to 282 s each on one H100.", "HSE06 saddle search and single point, in our DFT code (163 atoms): 93 s on one H100.", "r²SCAN relaxation and single point, in our DFT code (163 atoms): 836 s on 16 vCPUs (Intel Xeon).", "HSE06 relaxation and single point, in our DFT code (163 atoms): 104 s on one H100.", "the whole cell's rough r²SCAN force constants, by finite differences, in our DFT code, 2 runs (163 atoms): 287 to 305 s each on one H100."]}